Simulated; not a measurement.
{"material": "I4/mmm Mn₂Au(001) on F-43m SiGe(110)", "family": "metals on semiconductors and insulators", "design": {"substrate": "SiGe", "film": "Mn2Au", "fit": 1}, "method": "One abrupt interface between two stoichiometric slabs in vacuum, at 0 K, with the film strained to the substrate. Indices are on the axes of each space group's standard setting. Each crystal was relaxed beforehand in r²SCAN+rVV10 in VASP. The learned potential PET-MAD ranked its faces and endings, and with D3 chose the arrangement, and but for magnetic metals and some other magnets set the film's thinning and inner displacements and each slab's far face, which DFT holds as they are. r²SCAN+rVV10 in our DFT code (PAW, 480 eV, dipole correction) relaxed up to 6 Å on each side of the interface, and the same atoms of each slab alone, for up to three pairs of endings. The values are those of the pair with the highest work of separation less the cost of its two cuts, which is the potential's less what the bare slabs gain in DFT. Band edges are those of the unstrained bulk crystals in HSE06, plus any spin–orbit shift from r²SCAN in VASP, lined up by the atoms' potentials in each slab's middle, and followed to the interface along any field there.", "check_against_measurements": {"summary": "The barriers were compared with published measurements on 249 pairs, whatever face was measured and with a pair's two barriers related by its measured gap, and were 0.45 eV off for electrons and 0.53 for holes (root mean square), with the largest misses on wide gaps. Their differences between two substrates under one metal beat predicting none, though for electrons only narrowly without the gaps of over 5 eV, but those between two metals on one substrate didn't: they were 0.44 eV off against 0.38, though 70% of those measured at 0.2 eV or more had the right sign. The works were compared with those of 62 pairs, mostly from liquid drops on ceramics or glass and then raised by 28% (the median by which the solid metals' calculated surface energies exceed their liquids' measured surface tensions), and were 0.76 J/m² too high on average, most of all on nitrides, SiC and diamond, and their differences were worse than predicting none (1.04 against 0.54 J/m²). The dipole is unchecked. Where two metals' barriers were calculated to differ by 0.65 eV or more, the measured difference was typically a third of that, so a ranking of metals is the calculation's, and may not hold in real contacts. The 25 electron barriers that were calculated at 0.6 eV or less, with 1.5 eV or more for holes, were 0.5 eV too low on average. About a fifth of the library was added after this comparison: most of its magnets, ordered alloys and semimetals, every crystal of over 24 atoms, and those with Pr, Nd or a noble gas. Eleven electron barriers with those metals, seven of them Cr's, were then 0.77 eV off, or 0.43 without Cr on BN, which was 2.2 eV too low. Three more were stopped unfinished.", "properties": {"electron barrier": {"bar": "missed, with an error in a change of substrate of 0.63 eV, against a bar of 0.40 and 1.31 for predicting no change", "least_change_taken_as_resolved": "0.65 eV"}, "hole barrier": {"bar": "missed, with an error in a change of substrate of 0.80 eV, against a bar of 0.40 and 1.71 for predicting no change", "least_change_taken_as_resolved": "0.8 eV"}}, "failed": {"a barrier's change between two metals on one substrate": "an error of 0.44 eV, against a bar of 0.40 and 0.38 for predicting no change", "work of separation": "an error in a change of 1.04 J/m², against a bar of 0.45 and 0.54 for predicting no change"}}, "known_limit": "Against measurements of liquid metals on crystals with a gap, this method's works of separation did worse than predicting no change. They are those of ideal, clean faces, and can be many times the measured ones, above all on diamond, SiC and nitrides. Our DFT code often warns that a k-mesh, which is shifted off Γ, lacks the crystal's symmetry. For 107 bulk crystals with that warning, the HSE06 gaps were within 0.1 eV of VASP's. Its effect on the slabs is untested.", "warnings": ["r²SCAN often makes a magnetic metal's moments too large, as it may Mn₂Au's.", "Nothing tests how far the two crystals would react in time, or whether this interface could be grown. Other faces, endings or oxygen contents can give very different values."], "caution": "Some of these results are doubtful; see the notes after them.", "substrate": {"formula": "SiGe", "space_group": "F-43m", "lattice_lengths_A": [5.53, 5.53, 5.53], "face": "(110)", "cells_in_the_ending": 1, "outer_planes_before_relaxing": "SiGe, SiGe at 2.0 Å", "on_the_relaxed_bare_face": "each element's outermost atom lies at a depth of 0.0 Å for Ge and 0.8 Å for Si", "hse06_gap_eV": 1.01, "r2scan_rvv10_gap_without_spin_orbit_coupling_eV": 0.72, "spin_orbit_coupling_included": true, "bare_ionisation_energy_eV": 5.16, "bare_electron_affinity_eV": 4.15}, "film": {"formula": "Mn2Au", "space_group": "I4/mmm", "lattice_lengths_A": [3.306, 3.306, 8.453], "face": "(001)", "cells_in_the_ending": 1, "outer_planes_before_relaxing": "Mn, Mn at 1.4 Å, Au at 2.8 Å", "on_the_relaxed_bare_face": "each element's outermost atom lies at a depth of 0.0 Å for Mn and 2.8 Å for Au", "space_group_note": "The group is that without the spins. The cell was relaxed in a magnetic order of lower symmetry.", "note": "The lattice lengths are the unstrained crystal's, and the bare levels the strained film's.", "bare_work_function_eV": 3.94}, "fit": "6 cells of Mn₂Au(001) on 3 of SiGe(110), with [010] along [1-1-2], in 64.9 Å² and 132 atoms; the film is strained by +2.4% and −3.4% in the plane and +0.5% along its normal", "values": {"electron_barrier_eV": 0.64, "hole_barrier_eV": 0.37, "work_of_separation_J_per_m2": 2.8, "shortest_distance_across_A": 2.42, "interface_dipole_eV": -0.86}, "standard_errors": {}, "definitions": {"electron_barrier_eV": "The substrate's conduction edge less the Fermi level.", "hole_barrier_eV": "The Fermi level less the substrate's valence edge.", "work_of_separation_J_per_m2": "The energy to part the interface into two relaxed slabs, with the film still strained.", "shortest_distance_across_A": "The shortest distance between an atom of the substrate and one of the film.", "interface_dipole_eV": "How far joining raises the film's levels against the substrate's, from where a common vacuum level puts them."}, "search": ["the learned potential PET-MAD, with D3's dispersion, relaxed 32 placings of 2 pairs of endings, and has a work of separation of 5.00 J/m² for this one", "SiGe ends, before relaxing and in one cell of its face, in SiGe, SiGe at 2.0 Å", "Mn₂Au ends, before relaxing and in one cell of its face, in Mn, Mn at 1.4 Å, Au at 2.8 Å", "the far face of SiGe, away from the interface, is capped with hydrogen, which the count of atoms includes", "the potential has no spin, and was given V in place of Mn", "in the search, magnetic Mn₂Au kept its bulk's structure throughout"], "other_endings": [], "bonding": "shortest distance across 2.42 Å (Mn–Si, the film's atom first); contacts within 1.17 times their covalent radii and 0.7 Å of both atoms' shortest: Mn–Si 23.1 per nm² at 2.42–2.69 Å, Mn–Ge 21.6 per nm² at 2.46–2.93 Å", "magnetism": ["bulk Mn₂Au is antiferromagnetic, with 4.0 µB on Mn, which came lowest from 8 collinear starts in VASP's r²SCAN before it was relaxed, by 216 meV for each magnetic atom; longer and non-collinear orders weren't tried, and the real crystal's may differ", "in our DFT code's spheres, which differ from VASP's, its magnetic atoms nearest the interface have 3.4 to 3.7 µB on Mn, against 4.2 µB on Mn at the bare face; inside the slab they have 3.9 to 4.0 µB on Mn", "Mn₂Au's cells are counted as magnetic ones, and its slab's moments needn't cancel", "with spins started as in the bulk, the joined cell has −3.5 µB, and its parts 0.4"], "moments_of_the_structures_atoms_bohr_magnetons": [-0.0, -0.0, -0.0, -0.0, -0.0, -0.0, -0.0, -0.0, -0.0, -0.0, 0.0, -0.0, -0.0, -0.0, -0.0, -0.0, 0.0, 0.0, 0.0, -0.01, -0.01, 0.0, -0.06, -0.14, -0.0, 0.0, -0.0, -0.0, 0.0, 0.0, -0.0, -0.0, 0.0, 0.0, -0.0, -0.0, -0.0, 0.0, 0.0, -0.0, 0.0, -0.0, 0.0, 0.0, 0.0, 0.0, 0.02, 0.03, -0.02, -0.11, 0.0, 0.0, -0.0, -0.0, 0.0, -0.0, -0.0, -0.0, -0.0, -0.0, -0.0, -0.0, -0.0, -0.0, -0.0, 0.0, -0.0, -0.0, -0.0, 0.0, -0.0, -0.0, 0.0, 0.0, -0.1, -0.1, -0.0, 0.0, -0.08, -4.04, 3.97, -0.0, -3.95, 3.92, -0.0, -3.89, 3.56, -0.08, -4.04, 3.97, -0.0, -3.94, 3.96, -0.0, -3.82, 3.4, -0.08, -4.04, 3.97, -0.0, -3.94, 3.93, -0.0, -3.73, 3.69, -0.08, -4.04, 3.97, -0.0, -3.94, 3.93, -0.0, -3.77, 3.36, -0.08, -4.04, 3.97, -0.0, -3.94, 3.92, 0.0, -3.81, 3.55, -0.08, -4.04, 3.97, -0.0, -3.94, 3.94, -0.0, -4.01, 3.53], "structure": {"cell_A": [[3.911, 5.53, 0.0], [-7.821, 5.53, 0.0], [0.0, 0.0, 50.4]], "symbols": "Ge Si Ge Si Ge Si Ge Si Ge Si Ge Si Ge Si Ge Si Ge Si Ge Si Ge Si Ge Si H H Ge Si Ge Si Ge Si Ge Si Ge Si Ge Si Ge Si Ge Si Ge Si Ge Si Ge Si Ge Si H H Ge Si Ge Si Ge Si Ge Si Ge Si Ge Si Ge Si Ge Si Ge Si Ge Si Ge Si Ge Si H H Au Mn Mn Au Mn Mn Au Mn Mn Au Mn Mn Au Mn Mn Au Mn Mn Au Mn Mn Au Mn Mn Au Mn Mn Au Mn Mn Au Mn Mn Au Mn Mn Au Mn Mn Au Mn Mn Au Mn Mn Au Mn Mn Au Mn Mn Au Mn Mn", "substrate_atoms": 78, "positions_from_the_learned_potential_A": [[-1.95, 8.28, 8.78], [0.01, 6.93, 8.76], [-3.9, 5.53, 10.7], [-5.86, 4.15, 10.7], [-1.95, 8.3, 12.65], [-3.91, 6.91, 12.65], [-3.91, 5.53, 14.6], [-1.96, 9.68, 14.6], [-1.96, 8.3, 16.56], [-3.91, 6.91, 16.56], [-3.91, 11.06, 18.52], [-1.96, 9.68, 18.52], [-1.96, 8.3, 20.47], [-3.91, 6.91, 20.47], [-3.91, 5.53, 22.43], [-1.96, 9.68, 22.43], [-1.96, 8.3, 24.38], [-3.91, 6.91, 24.38], [-3.91, 5.45, 26.27], [-2.02, 9.71, 26.3], [-2.02, 8.26, 28.17], [-3.9, 6.79, 28.2], [-4.09, 5.92, 30.39], [-2.15, 8.84, 30.5], [-1.95, 9.17, 7.52], [0.01, 6.05, 7.55], [-5.86, 8.28, 8.78], [-3.9, 6.93, 8.76], [-7.81, 5.53, 10.7], [1.96, 4.15, 10.7], [-5.86, 8.3, 12.65], [0.0, 1.38, 12.65], [0.0, 0.0, 14.6], [1.96, 4.15, 14.6], [1.96, 2.77, 16.56], [0.0, 1.38, 16.56], [-0.0, 5.53, 18.52], [1.96, 4.15, 18.52], [-5.87, 8.3, 20.47], [-0.0, 1.38, 20.47], [0.0, 0.0, 22.43], [1.96, 4.15, 22.43], [-5.87, 8.3, 24.38], [-0.0, 1.38, 24.38], [3.84, 5.53, 26.38], [1.91, 4.1, 26.39], [-5.9, 8.07, 28.23], [-0.14, 1.19, 28.51], [3.08, 5.1, 30.35], [1.08, 2.39, 30.54], [1.96, 3.64, 7.52], [-3.9, 6.05, 7.55], [-1.95, 2.75, 8.78], [0.01, 1.4, 8.76], [0.01, 5.53, 10.7], [-1.95, 4.15, 10.7], [-1.95, 2.77, 12.65], [0.0, 6.91, 12.65], [-0.0, 5.53, 14.6], [-1.96, 4.15, 14.6], [-1.96, 2.77, 16.56], [-0.0, 6.91, 16.56], [-3.91, 5.53, 18.52], [-1.96, 4.15, 18.52], [-1.96, 2.77, 20.47], [0.0, 6.91, 20.47], [-0.0, 5.53, 22.43], [-1.96, 4.15, 22.43], [-1.96, 2.77, 24.38], [0.0, 6.91, 24.38], [0.06, 5.58, 26.35], [-1.88, 4.22, 26.27], [-1.82, 2.96, 28.27], [0.09, 7.17, 28.15], [0.4, 6.83, 30.45], [-1.52, 4.17, 30.45], [-1.95, 3.64, 7.52], [0.01, 0.52, 7.55], [-1.83, 6.47, 42.88], [-4.11, 6.01, 41.44], [-1.83, 6.47, 40.06], [-4.11, 6.01, 38.63], [-1.83, 6.47, 37.19], [0.45, 6.93, 35.81], [-1.83, 6.47, 34.38], [-4.11, 6.01, 32.94], [-1.83, 6.47, 31.56], [0.77, 4.62, 42.88], [-1.51, 4.16, 41.44], [0.77, 4.62, 40.06], [-1.51, 4.16, 38.63], [0.77, 4.62, 37.19], [3.06, 5.08, 35.81], [0.77, 4.62, 34.38], [-1.51, 4.16, 32.94], [0.77, 4.62, 31.56], [-4.44, 8.31, 42.88], [1.1, 2.32, 41.44], [-4.44, 8.31, 40.06], [1.1, 2.32, 38.63], [-4.44, 8.31, 37.19], [-2.16, 8.77, 35.81], [-4.44, 8.31, 34.38], [1.1, 2.32, 32.94], [-4.44, 8.31, 31.56], [-3.79, 3.7, 42.88], [-2.16, 8.77, 41.44], [-3.79, 3.7, 40.06], [-2.16, 8.77, 38.63], [-3.79, 3.7, 37.19], [-1.51, 4.16, 35.81], [-3.79, 3.7, 34.38], [-2.16, 8.77, 32.94], [-3.79, 3.7, 31.56], [-1.18, 1.86, 42.88], [0.45, 6.93, 41.44], [-1.18, 1.86, 40.06], [0.45, 6.93, 38.63], [-1.18, 1.86, 37.19], [1.1, 2.32, 35.81], [-1.18, 1.86, 34.38], [0.45, 6.93, 32.94], [-1.18, 1.86, 31.56], [-6.4, 5.54, 42.88], [3.06, 5.08, 41.44], [-6.4, 5.54, 40.06], [3.06, 5.08, 38.63], [-6.4, 5.54, 37.19], [-4.11, 6.01, 35.81], [-6.4, 5.54, 34.38], [3.06, 5.08, 32.94], [-6.4, 5.54, 31.56]], "relaxed_positions_A": [[-1.95, 8.28, 8.78], [0.01, 6.93, 8.76], [-3.9, 5.53, 10.7], [-5.86, 4.15, 10.7], [-1.95, 8.3, 12.65], [-3.91, 6.91, 12.65], [-3.91, 5.53, 14.6], [-1.96, 9.68, 14.6], [-1.96, 8.3, 16.56], [-3.91, 6.91, 16.56], [-3.91, 11.06, 18.52], [-1.96, 9.68, 18.52], [-1.96, 8.3, 20.47], [-3.91, 6.91, 20.47], [-3.91, 5.53, 22.43], [-1.96, 9.68, 22.43], [-1.96, 8.3, 24.38], [-3.91, 6.91, 24.38], [-3.93, 5.48, 26.29], [-2.0, 9.68, 26.33], [-2.02, 8.28, 28.25], [-3.92, 6.81, 28.24], [-3.8, 5.76, 30.4], [-2.14, 8.94, 30.55], [-1.95, 9.17, 7.52], [0.01, 6.05, 7.55], [-5.86, 8.28, 8.78], [-3.9, 6.93, 8.76], [-7.81, 5.53, 10.7], [1.96, 4.15, 10.7], [-5.86, 8.3, 12.65], [0.0, 1.38, 12.65], [0.0, 0.0, 14.6], [1.96, 4.15, 14.6], [1.96, 2.77, 16.56], [0.0, 1.38, 16.56], [0.0, 5.53, 18.52], [1.96, 4.15, 18.52], [-5.87, 8.3, 20.47], [0.0, 1.38, 20.47], [0.0, 0.0, 22.43], [1.96, 4.15, 22.43], [-5.87, 8.3, 24.38], [0.0, 1.38, 24.38], [3.83, 5.46, 26.29], [1.9, 4.08, 26.39], [-5.96, 8.05, 28.27], [-0.18, 1.23, 28.27], [3.21, 5.37, 30.29], [1.2, 2.43, 30.59], [1.96, 3.64, 7.52], [-3.9, 6.05, 7.55], [-1.95, 2.75, 8.78], [0.01, 1.4, 8.76], [0.01, 5.53, 10.7], [-1.95, 4.15, 10.7], [-1.95, 2.77, 12.65], [0.0, 6.91, 12.65], [0.0, 5.53, 14.6], [-1.96, 4.15, 14.6], [-1.96, 2.77, 16.56], [0.0, 6.91, 16.56], [-3.91, 5.53, 18.52], [-1.96, 4.15, 18.52], [-1.96, 2.77, 20.47], [0.0, 6.91, 20.47], [0.0, 5.53, 22.43], [-1.96, 4.15, 22.43], [-1.96, 2.77, 24.38], [0.0, 6.91, 24.38], [0.06, 5.6, 26.38], [-1.9, 4.24, 26.26], [-1.85, 2.99, 28.23], [0.08, 7.15, 28.24], [0.63, 6.71, 30.52], [-1.74, 4.23, 30.4], [-1.95, 3.64, 7.52], [0.01, 0.52, 7.55], [-1.8, 6.5, 42.93], [-4.08, 6.04, 41.5], [-1.8, 6.5, 40.12], [-4.08, 6.04, 38.68], [-1.8, 6.5, 37.25], [0.5, 6.96, 35.9], [-1.79, 6.52, 34.47], [-4.04, 6.03, 33.06], [-1.7, 6.61, 31.64], [0.81, 4.66, 42.93], [-1.47, 4.2, 41.5], [0.81, 4.66, 40.12], [-1.47, 4.2, 38.68], [0.81, 4.66, 37.25], [3.09, 5.12, 35.87], [0.8, 4.65, 34.45], [-1.53, 4.22, 33.09], [0.58, 4.52, 31.63], [-4.4, 8.35, 42.93], [1.14, 2.36, 41.5], [-4.4, 8.35, 40.12], [1.14, 2.36, 38.68], [-4.4, 8.35, 37.25], [-2.13, 8.82, 35.9], [-4.39, 8.36, 34.45], [1.17, 2.36, 33.11], [-4.36, 8.28, 31.59], [-3.75, 3.74, 42.93], [-2.12, 8.81, 41.5], [-3.75, 3.74, 40.12], [-2.12, 8.81, 38.68], [-3.75, 3.74, 37.25], [-1.48, 4.2, 35.89], [-3.77, 3.72, 34.47], [-2.14, 8.83, 33.1], [-3.82, 3.52, 31.65], [-1.14, 1.89, 42.93], [0.49, 6.96, 41.5], [-1.14, 1.89, 40.12], [0.49, 6.96, 38.68], [-1.14, 1.89, 37.25], [1.15, 2.35, 35.9], [-1.13, 1.9, 34.46], [0.52, 6.93, 33.11], [-1.11, 2.07, 31.66], [-6.36, 5.58, 42.93], [3.09, 5.12, 41.5], [-6.36, 5.58, 40.12], [3.09, 5.12, 38.68], [-6.36, 5.58, 37.25], [-4.08, 6.04, 35.88], [-6.36, 5.59, 34.44], [3.08, 5.13, 32.97], [-6.22, 5.67, 31.62]], "largest_force_eV_per_A": 0.071}, "notes_on_the_results": {"warnings": ["Alone, the slab of SiGe has states deep in its gap, as a face that isn't fully reconstructed does. Its bare levels, the dipole and the work may therefore be far from a real surface's, and so may the line-up where the crystals hardly bond.", "The joined cell has rearranged, moving an atom of Si in SiGe by 1.9 Å, and another search could end elsewhere.", "The crystals have begun to react or mix, and the values include that. These atoms have lost at least half of their shortest bonds to their own crystal, and are bonded to the other: 2 Si of SiGe (from Ge to Mn) and 2 Ge of SiGe (from Si to Mn)."]}, "run_times": ["structure search with the learned potential PET-MAD and D3 (132 atoms): 354 s on 16 vCPUs (AMD EPYC).", "r²SCAN+rVV10 potentials and edges of a bulk crystal in our DFT code (2 atoms): 3 s on 16 vCPUs (AMD EPYC).", "HSE06 band edges of a bulk crystal in our DFT code (2 atoms): 4 s on 16 vCPUs (AMD EPYC).", "r²SCAN+rVV10 relaxation of a slab in our DFT code, 4 runs (54 to 132 atoms): 75 to 3,713 s each on 16 vCPUs (AMD EPYC, Intel Xeon).", "r²SCAN+rVV10 single point of a slab in our DFT code (132 atoms): 272 s on 60 vCPUs (Intel Xeon).", "r²SCAN+rVV10 single point of a slab in our DFT code, 2 runs (54 to 78 atoms): 97 to 188 s each on 16 vCPUs (Intel Xeon)."]}